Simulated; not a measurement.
{"subject": "Diffusion of Pd along the coincidence interface of Cu(111) with N-terminated WC-type TaN(0001)", "series": ["Solutes and the host's own atoms diffusing along the coincidence interface of Cu(111) with N-terminated WC-type TaN(0001), in which the moving element changes", "Diffusion of Pd along interfaces of Cu (fcc), in which the liner or cap changes"], "method": "Plane-wave PAW r²SCAN, at a cutoff of 510 eV, with no spin–orbit coupling, zero-point energy, tunnelling or entropy. The periodic cell has 147 sites and one defect, 8.8 Å from its images. Its size is fixed, as are the atoms at its second interface, 14.0 Å away through the Cu and 9.9 Å on the other side. The perfect crystal's cell has 108 sites, and meshes that are about as dense. A learned potential proposed the defect's forms and the hops between them, some of several atoms at once, from 4.5 Å into the Cu, where heights are negative, to 1.0 Å beyond the interface. The guest wasn't tried on the sites of the TaN or inside that, where it may lie lower. An optimiser of ours then relaxed on r²SCAN's forces the forms that might be lowest, and the forms and saddles of the lowest routes, aiming at 0.03 eV/Å, on 6 k-points and with a Gaussian smearing of 0.25 eV. Those runs had no spin. Hops in which atoms pass from site to site in a ring round the cell were left out. Each relaxed hop was traced from end to end, in steps that move no atom by more than about 1 Å, so a short one may have no points but its ends and its top. No frequencies were calculated. Each energy is a single point on 35 k-points, with a search for lower electronic states, extrapolated from a smearing of 0.15 eV. There the program solves a few k-points and interpolates to the rest, and the search's trials take a coarser mesh. The other methods are such single points on r²SCAN's deciding structures, on 35 k-points, scaled to their own volume of Cu: PBEsol (480 eV, lengths × 0.9964) and RPBE (480 eV, lengths × 1.0269). Lengths, charges and moments are r²SCAN's. A route is a chain of hops that carries Pd on without end, at least partly along the named direction, and its migration barrier is its highest point over that defect's lowest form. A guest and its vacancy or extra atom travel together, within about half the cell's width, so routes on which they part are left out. Each activation energy counts from the lowest state in its own cell, so where the interface binds the mover it can have a higher one than the crystal and still carry more. An activation energy adds the cost of forming that defect from the lowest state of Pd in the same cell, with the host's atoms taken from or given to the perfect crystal.", "known_errors": "In random cases without a gap, a second search, twice as hard and on another potential, changed the easiest direction's value by 0.03 eV on average (2% of the mean value), and by over 0.1 eV in 4 of 32, and the other direction's by 0.02 eV on average (1% of the mean value), and by over 0.1 eV in 3 of 32. In tests, mostly of metals' grain boundaries, a new search in a cell of about twice the area changed the easiest direction's value by 0.15 eV on average (8% of the mean value), and by over 0.1 eV in 7 of 12, and the other direction's by 0.13 eV on average (6% of the mean value), and by over 0.1 eV in 3 of 11. One ordered boundary or interface at 0 K isn't a real one, which is more disordered and has many routes.", "lab_check": "This sort missed its lab check, of activation energies along wires' interfaces. Differences between liners or caps were off by 0.39 eV, or 128% of their measured size. Real liners and caps are often amorphous, and ours are crystals.", "clean_interface": {"method": "r²SCAN", "surface_cells_of_wire_and_partner": [4, 3], "angle_between_their_shortest_lattice_vectors_deg": 30.0, "wire_strain_percent": 0, "partner_principal_strains_percent": [-0.6, -0.6], "wire_thickness_A": 14.0, "partner_thickness_A": 9.9, "wire_atoms_in_a_full_layer": 12, "wire_atoms_added_at_the_interface": 0, "wires_outer_layers": [{"atoms": 12, "spacing_from_the_partners_first_layer_A": 1.65}], "pairs_across_the_interface": {"Cu-N": {"shortest_A": 1.88, "within_2.44_A": {"pairs_per_nm2": 31.6, "mean_A": 2.1}}, "Cu-Ta": {"shortest_A": 2.92, "within_3.62_A": {"pairs_per_nm2": 40.6, "mean_A": 3.34}}}, "work_of_parting_one_layer_within_the_wire_J_m2": 3.32, "found_by": "learned potentials' searches over translations and the number of the wire's atoms, with the lowest forms relaxed in r²SCAN. The orientation and termination were chosen, and the interface was kept sharp."}, "in_the_perfect_crystal": [{"defect": "Pd on a site", "searched": {"PET-MAD": {"starts": 5, "forms": 1}, "r²SCAN": {"forms": 1}}, "forms": [{"form": "A", "Pd": {"neighbours_A": {"Cu": [2.57, 2.57, 2.57, 2.57, 2.57, 2.57, 2.57, 2.57, 2.57, 2.57, 2.57, 2.58]}, "next_atom_beyond_those_A": 3.57, "Voronoi_volume_A3": 12.0, "from_the_nearest_Cu_site_A": 0.0, "Bader_charge_e": -0.41}, "over_the_lowest_form_eV": {"r²SCAN": 0.0}}], "lowest_form_over_the_lowest_state_of_Pd_here_eV": {"r²SCAN": 0.0, "PBEsol": 0.0, "RPBE": 0.0}}, {"defect": "Pd in place of Cu, with one Cu vacancy", "searched": {"PET-MAD": {"starts": 20, "forms": 6, "paths": 8}, "r²SCAN": {"forms": 6, "paths": 2}}, "forms": [{"form": "A", "Pd": {"neighbours_A": {"Cu": [2.53, 2.54, 2.54, 2.54, 2.56, 2.56, 2.59, 2.6, 2.6, 2.6, 2.62]}, "next_atom_beyond_those_A": 3.48, "Voronoi_volume_A3": 13.0, "from_the_nearest_Cu_site_A": 0.08, "Bader_charge_e": -0.4}, "emptiest_Cu_site_before_it_was_emptied": {"neighbours_A": {"Cu": [2.53, 2.53, 2.53, 2.53, 2.53, 2.53, 2.53, 2.53, 2.53, 2.53, 2.53, 2.53]}, "next_atom_beyond_those_A": 3.58, "Voronoi_volume_A3": 11.4}, "nearest_atom_to_that_site_now_A": 2.44, "Pd_to_that_A": 2.44, "over_the_lowest_form_eV": {"r²SCAN": 0.0}}, {"form": "B", "Pd": {"neighbours_A": {"Cu": [2.57, 2.57, 2.57, 2.57, 2.57, 2.57, 2.57, 2.58, 2.58, 2.58, 2.58, 2.58]}, "next_atom_beyond_those_A": 3.57, "Voronoi_volume_A3": 12.1, "from_the_nearest_Cu_site_A": 0.01, "Bader_charge_e": -0.41}, "emptiest_Cu_site_before_it_was_emptied": {"neighbours_A": {"Cu": [2.53, 2.53, 2.53, 2.53, 2.53, 2.53, 2.53, 2.53, 2.53, 2.53, 2.53, 2.53]}, "next_atom_beyond_those_A": 3.58, "Voronoi_volume_A3": 11.4}, "nearest_atom_to_that_site_now_A": 2.48, "Pd_to_that_A": 6.68, "over_the_lowest_form_eV": {"r²SCAN": 0.02}}, {"form": "C", "Pd": {"neighbours_A": {"Cu": [2.56, 2.56, 2.56, 2.56, 2.57, 2.57, 2.57, 2.57, 2.57, 2.57, 2.57, 2.57]}, "next_atom_beyond_those_A": 3.57, "Voronoi_volume_A3": 12.0, "from_the_nearest_Cu_site_A": 0.01, "Bader_charge_e": -0.43}, "emptiest_Cu_site_before_it_was_emptied": {"neighbours_A": {"Cu": [2.53, 2.53, 2.53, 2.53, 2.53, 2.53, 2.53, 2.53, 2.53, 2.53, 2.53, 2.53]}, "next_atom_beyond_those_A": 3.58, "Voronoi_volume_A3": 11.4}, "nearest_atom_to_that_site_now_A": 2.5, "Pd_to_that_A": 3.57, "over_the_lowest_form_eV": {"r²SCAN": 0.04}}], "lowest_form_over_the_lowest_state_of_Pd_here_eV": {"r²SCAN": 1.12, "PBEsol": 1.23, "RPBE": 0.98}, "main_hops": [{"hop": 1, "between_forms": ["A", "A"], "atoms_that_move_A": [["Pd", 2.36]], "Pd_at_the_top": {"neighbours_A": {"Cu": [2.42, 2.42, 2.42, 2.42, 2.74, 2.74, 2.74, 2.74]}, "next_atom_beyond_those_A": 3.29, "Voronoi_volume_A3": 15.0, "Bader_charge_e": -0.29}, "top_over_its_two_ends_eV": {"r²SCAN": [0.95, 0.95]}, "top_over_the_lowest_form_eV": {"r²SCAN": 0.95}}], "lowest_route_in_any_direction": {"hops_in_a_repeat": 5, "repeat_A": 2.53, "highest_hop": 1, "migration_barrier_eV": {"r²SCAN": 0.95, "PBEsol": 0.98, "RPBE": 0.84}}}, {"defect": "Pd as an interstitial, or on a site beside an interstitial Cu atom", "not_calculated": "The learned potential put this defect's forms, and any routes that it found, over 1 eV above another's."}], "at_the_interface": [{"defect": "Pd on a site", "searched": {"PET-MAD": {"starts": 20, "forms": 4}, "r²SCAN": {"forms": 2}}, "forms": [{"form": "A", "Pd": {"height_A": -2.82, "neighbours_A": {"Cu": [2.56, 2.56, 2.56, 2.57, 2.57, 2.58, 2.58, 2.58, 2.58, 2.61, 2.61, 2.61]}, "next_atom_beyond_those_A": 3.45, "Voronoi_volume_A3": 12.2, "from_the_nearest_Cu_site_A": 0.01, "Bader_charge_e": -0.4}, "over_the_lowest_form_eV": {"r²SCAN": 0.0}}, {"form": "B", "Pd": {"height_A": -2.91, "neighbours_A": {"Cu": [2.48, 2.53, 2.54, 2.56, 2.56, 2.56, 2.57, 2.59, 2.59, 2.6, 2.6, 2.64]}, "next_atom_beyond_those_A": 3.53, "Voronoi_volume_A3": 12.0, "from_the_nearest_Cu_site_A": 0.02, "Bader_charge_e": -0.41}, "over_the_lowest_form_eV": {"r²SCAN": 0.1}}], "lowest_form_over_the_lowest_state_of_Pd_here_eV": {"r²SCAN": 0.0, "PBEsol": 0.0, "RPBE": 0.0}}, {"defect": "Pd in place of Cu, with one Cu vacancy", "searched": {"PET-MAD": {"starts": 96, "forms": 64, "paths": 115}, "r²SCAN": {"forms": 16, "paths": 8}}, "forms": [{"form": "A", "Pd": {"height_A": -2.79, "neighbours_A": {"Cu": [2.56, 2.57, 2.57, 2.57, 2.57, 2.57, 2.58, 2.59, 2.59, 2.61, 2.62, 2.63]}, "next_atom_beyond_those_A": 3.42, "Voronoi_volume_A3": 12.2, "from_the_nearest_Cu_site_A": 0.06, "Bader_charge_e": -0.4}, "emptiest_Cu_site_before_it_was_emptied": {"height_A": -0.77, "neighbours_A": {"N": [2.13, 2.14]}, "next_atom_beyond_those_A": 2.48, "Voronoi_volume_A3": 10.9}, "nearest_atom_to_that_site_now_A": 2.17, "Pd_to_that_A": 4.29, "over_the_lowest_form_eV": {"r²SCAN": 0.0}}, {"form": "B", "Pd": {"height_A": -2.77, "neighbours_A": {"Cu": [2.54, 2.55, 2.55, 2.55, 2.55, 2.58, 2.58, 2.59, 2.62, 2.63, 2.64]}, "next_atom_beyond_those_A": 3.33, "Voronoi_volume_A3": 13.1, "from_the_nearest_Cu_site_A": 0.08, "Bader_charge_e": -0.38}, "emptiest_Cu_site_before_it_was_emptied": {"height_A": -0.77, "neighbours_A": {"N": [2.13, 2.14]}, "next_atom_beyond_those_A": 2.48, "Voronoi_volume_A3": 10.9}, "nearest_atom_to_that_site_now_A": 2.17, "Pd_to_that_A": 2.45, "over_the_lowest_form_eV": {"r²SCAN": 0.02}}, {"form": "C", "Pd": {"height_A": -2.88, "neighbours_A": {"Cu": [2.51, 2.55, 2.55, 2.56, 2.56, 2.57, 2.58, 2.58, 2.59, 2.59, 2.6, 2.64]}, "next_atom_beyond_those_A": 3.54, "Voronoi_volume_A3": 12.0, "from_the_nearest_Cu_site_A": 0.04, "Bader_charge_e": -0.41}, "emptiest_Cu_site_before_it_was_emptied": {"height_A": -0.77, "neighbours_A": {"N": [2.13, 2.14]}, "next_atom_beyond_those_A": 2.48, "Voronoi_volume_A3": 10.9}, "nearest_atom_to_that_site_now_A": 2.17, "Pd_to_that_A": 4.34, "over_the_lowest_form_eV": {"r²SCAN": 0.1}}, {"form": "D", "Pd": {"height_A": -1.03, "neighbours_A": {"N": [1.98]}, "next_atom_beyond_those_A": 2.44, "Voronoi_volume_A3": 12.4, "from_the_nearest_Cu_site_A": 0.19, "Bader_charge_e": -0.11}, "emptiest_Cu_site_before_it_was_emptied": {"height_A": -0.77, "neighbours_A": {"N": [2.13, 2.14]}, "next_atom_beyond_those_A": 2.48, "Voronoi_volume_A3": 10.9}, "nearest_atom_to_that_site_now_A": 2.18, "Pd_to_that_A": 2.31, "over_the_lowest_form_eV": {"r²SCAN": 0.56}}, {"form": "E", "Pd": {"height_A": -0.83, "neighbours_A": {"N": [2.24, 2.25, 2.76], "Cu": [2.48, 2.51, 2.52, 2.55, 2.65, 2.67, 2.68, 2.78], "Ta": [2.9]}, "next_atom_beyond_those_A": 3.31, "Voronoi_volume_A3": 12.4, "from_the_nearest_Cu_site_A": 0.31, "Bader_charge_e": 0.02}, "emptiest_Cu_site_before_it_was_emptied": {"height_A": -0.98, "neighbours_A": {"N": [1.88], "Cu": [2.42, 2.42, 2.42, 2.48, 2.48, 2.48, 2.59, 2.59, 2.59]}, "next_atom_beyond_those_A": 3.41, "Voronoi_volume_A3": 10.5}, "nearest_atom_to_that_site_now_A": 1.87, "Pd_to_that_A": 2.18, "over_the_lowest_form_eV": {"r²SCAN": 0.85}}], "lowest_form_over_the_lowest_state_of_Pd_here_eV": {"r²SCAN": 0.4, "PBEsol": 0.49, "RPBE": 0.22}, "main_hops": [{"hop": 1, "between_forms": ["one that isn't listed", "E"], "atoms_that_move_A": [["Cu", 2.28]], "Cu_at_the_top": {"height_A": -0.66, "neighbours_A": {"N": [2.1, 2.28, 2.32], "Cu": [2.33, 2.38, 2.41]}, "next_atom_beyond_those_A": 2.71, "Voronoi_volume_A3": 12.4, "Bader_charge_e": 0.45}, "top_over_the_lowest_form_eV": {"r²SCAN": 1.09}}, {"hop": 2, "between_forms": ["D", "E"], "atoms_that_move_A": [["Pd", 2.01]], "Pd_at_the_top": {"height_A": -0.82, "neighbours_A": {"N": [2.12, 2.49, 2.58], "Cu": [2.41, 2.41, 2.46, 2.69, 2.7]}, "next_atom_beyond_those_A": 2.88, "Voronoi_volume_A3": 13.2, "Bader_charge_e": 0.08}, "top_over_its_two_ends_eV": {"r²SCAN": [0.58, 0.3]}, "top_over_the_lowest_form_eV": {"r²SCAN": 1.14}}, {"hop": 3, "between_forms": ["one that isn't listed", "one that isn't listed"], "atoms_that_move_A": [["Cu", 2.54]], "Cu_at_the_top": {"height_A": -0.91, "neighbours_A": {"N": [1.9]}, "next_atom_beyond_those_A": 2.31, "Voronoi_volume_A3": 13.7, "Bader_charge_e": 0.39}, "top_over_the_lowest_form_eV": {"r²SCAN": 1.15}}, {"hop": 4, "between_forms": ["one that isn't listed", "one that isn't listed"], "atoms_that_move_A": [["Pd", 2.41]], "Pd_at_the_top": {"height_A": -1.01, "neighbours_A": {"N": [2.01], "Cu": [2.38, 2.39, 2.44, 2.61, 2.61]}, "next_atom_beyond_those_A": 3.03, "Voronoi_volume_A3": 14.1, "Bader_charge_e": -0.01}, "top_over_the_lowest_form_eV": {"r²SCAN": 1.15}}], "lowest_route_along_[-101]": {"hops_in_a_repeat": 11, "repeat_A": {"[-101]": 5.06, "[1-21]": 0.0}, "highest_hop": 4, "migration_barrier_eV": {"r²SCAN": 1.15, "PBEsol": 1.2, "RPBE": 0.84}}, "lowest_route_along_[1-21]": {"hops_in_a_repeat": 11, "repeat_A": {"[-101]": 2.53, "[1-21]": 4.38}, "highest_hop": 4, "migration_barrier_eV": {"r²SCAN": 1.15, "PBEsol": 1.2, "RPBE": 0.84}}}, {"defect": "Pd as an interstitial, or on a site beside an interstitial Cu atom", "not_calculated": "The learned potential put this defect's forms, and any routes that it found, over 1 eV above another's."}], "result": {"in the perfect crystal": {"carried_in_r²SCAN_by": "Pd in place of Cu, with one Cu vacancy", "activation_energy_eV": {"r²SCAN": 2.07, "PBEsol": 2.21, "RPBE": 1.82}}, "along [-101]": {"carried_in_r²SCAN_by": "Pd in place of Cu, with one Cu vacancy", "activation_energy_eV": {"r²SCAN": 1.54, "PBEsol": 1.69, "RPBE": 1.06}}, "along [1-21]": {"carried_in_r²SCAN_by": "Pd in place of Cu, with one Cu vacancy", "activation_energy_eV": {"r²SCAN": 1.54, "PBEsol": 1.69, "RPBE": 1.06}}, "segregation_energy_eV_negative_if_bound": {"r²SCAN": -0.02, "PBEsol": -0.03, "RPBE": -0.04}, "easiest_top_over_the_lowest_state_in_the_perfect_crystal_eV": {"r²SCAN": 1.52, "PBEsol": 1.66, "RPBE": 1.02}, "easiest_direction_less_the_perfect_crystal_eV": {"r²SCAN": -0.52, "PBEsol": -0.51, "RPBE": -0.76}, "agreement": "The methods agree on the sign. In r²SCAN, PBEsol and RPBE the activation energy is lower along the interface. They span 0.25 eV, or 33% of the largest.", "with_the_segregation_energy_counted": {"about": "That difference plus the segregation energy is the change in the activation energy of the flux of Pd, while it's dilute and in equilibrium with the perfect crystal. A strongly bound one soon fills its sites, and then gains less.", "easiest_direction_less_the_perfect_crystal_eV": {"r²SCAN": -0.55, "PBEsol": -0.54, "RPBE": -0.8}, "agreement": "The methods agree on the sign. In r²SCAN, PBEsol and RPBE that flux has a lower activation energy along the interface. They span 0.26 eV, or 32% of the largest."}, "log10_rates": {"about": "The common logarithm of (kT/h) exp(−E/kT), per second, with that activation energy as E. The prefactor is assumed, and entropies and correlation are left out, so it may be off by a few powers of ten.", "at_100_C": {"easiest direction": {"r²SCAN": -7.9, "PBEsol": -9.9, "RPBE": -1.4, "spread": 8.5}, "perfect crystal": {"r²SCAN": -15.1, "PBEsol": -17.0, "RPBE": -11.7, "spread": 5.3}}, "at_400_C": {"easiest direction": {"r²SCAN": 1.6, "PBEsol": 0.5, "RPBE": 5.2, "spread": 4.7}, "perfect crystal": {"r²SCAN": -2.4, "PBEsol": -3.4, "RPBE": -0.5, "spread": 2.9}}}}, "structures": {"of": "Pd in place of Cu, with one Cu vacancy, at the interface, relaxed in r²SCAN", "cell_A": [[7.5849, 4.3791, 0.0], [-7.5849, 4.3791, 0.0], [0.0, 0.0, 23.9352]], "interface_at_z_A": 11.97, "symbols": "Ta Ta Ta N N N Ta Ta Ta N N N Ta Ta Ta N N N Cu Cu Cu Cu Cu Cu Cu Cu Cu Cu Cu Cu N N N Ta Ta Ta N N N Ta Ta Ta N N N N N N Ta Ta Ta N N N Ta Ta Ta N N N N N N Ta Ta Ta N N N Ta Ta Ta N N N Cu Cu Cu Cu Cu Cu Cu Cu Cu Cu Cu Cu Cu Cu Cu Cu Cu Cu Cu Cu Cu Cu Cu Cu Cu Cu Cu Cu Cu Cu Cu Cu Cu Cu Cu Cu Cu Cu Cu Cu Cu Cu Cu Cu Cu Cu Cu Cu Cu Cu Cu Cu Cu Cu Cu Cu Cu Cu Cu Cu Cu Cu Cu Cu Cu Cu Cu Cu Cu Cu Pd", "lowest_form_A": [[-1.68, 2.92, 19.83], [3.37, 0.01, 19.83], [0.84, 1.46, 19.83], [1.68, 2.92, 20.98], [1.68, 0.0, 21.09], [-0.84, 1.46, 21.1], [-4.21, 7.3, 19.83], [0.84, 4.39, 19.83], [-1.69, 5.84, 19.83], [-0.84, 7.3, 20.98], [-0.84, 4.38, 21.09], [-3.37, 5.84, 21.1], [0.85, 7.3, 19.83], [5.9, 4.39, 19.83], [3.37, 5.84, 19.83], [4.21, 7.3, 20.98], [4.21, 4.38, 21.09], [1.68, 5.84, 21.1], [1.68, 2.92, 22.86], [2.97, 0.68, 22.65], [0.45, 0.78, 22.65], [-0.9, 2.92, 22.65], [-0.84, 7.3, 22.86], [0.45, 5.06, 22.65], [-2.08, 5.16, 22.65], [-3.43, 7.3, 22.65], [4.21, 7.3, 22.86], [5.5, 5.06, 22.65], [2.98, 5.16, 22.65], [1.63, 7.3, 22.65], [1.68, 2.92, 12.86], [1.68, 0.01, 12.75], [-0.85, 1.46, 12.77], [-1.68, 2.92, 14.02], [3.37, 0.01, 14.02], [0.84, 1.46, 14.02], [1.69, 2.92, 15.5], [1.69, -0.0, 15.5], [-0.84, 1.46, 15.51], [3.37, 2.92, 16.92], [3.37, 0.0, 16.92], [0.84, 1.46, 16.92], [1.68, 2.92, 18.34], [1.68, 0.0, 18.34], [-0.84, 1.46, 18.34], [-0.84, 7.3, 12.86], [-0.87, 4.37, 12.77], [-3.37, 5.85, 12.76], [-4.21, 7.3, 14.02], [0.83, 4.4, 13.97], [-1.68, 5.83, 14.0], [-0.84, 7.3, 15.51], [-0.84, 4.38, 15.5], [-3.37, 5.84, 15.5], [0.84, 7.3, 16.92], [0.84, 4.38, 16.91], [-1.68, 5.84, 16.92], [-0.84, 7.3, 18.34], [-0.84, 4.38, 18.34], [-3.37, 5.84, 18.34], [4.22, 7.3, 12.88], [4.21, 4.38, 12.76], [1.72, 5.85, 12.77], [0.85, 7.3, 14.0], [5.9, 4.38, 14.02], [3.37, 5.84, 14.02], [4.21, 7.3, 15.52], [4.22, 4.38, 15.51], [1.69, 5.84, 15.5], [5.9, 7.3, 16.93], [5.9, 4.38, 16.92], [3.37, 5.84, 16.92], [4.21, 7.3, 18.34], [4.21, 4.38, 18.34], [1.68, 5.84, 18.34], [2.95, 2.18, 0.84], [4.22, 0.02, 0.84], [1.68, 0.01, 0.78], [0.4, 2.2, 0.84], [-0.85, 1.47, 2.9], [-2.11, 3.66, 2.88], [0.41, 3.67, 2.89], [1.67, 1.47, 2.89], [0.41, 0.75, 4.95], [-0.85, 2.94, 4.96], [1.68, 2.94, 4.95], [2.94, 0.75, 4.96], [1.67, 0.04, 7.02], [0.42, 2.22, 7.0], [2.96, 2.22, 7.03], [4.19, 0.03, 7.03], [0.41, 3.73, 9.06], [1.72, 1.48, 9.09], [-2.12, 3.74, 9.09], [1.63, 3.0, 10.99], [2.99, 0.69, 11.21], [0.47, 0.8, 11.26], [-0.86, 3.05, 11.25], [0.42, 6.56, 0.84], [1.7, 4.4, 0.84], [-0.85, 4.39, 0.78], [-2.13, 6.58, 0.84], [-3.38, 5.85, 2.91], [-4.64, 8.04, 2.88], [-2.12, 8.05, 2.88], [-0.86, 5.84, 2.89], [-2.12, 5.13, 4.96], [-3.38, 7.32, 4.95], [-0.85, 7.32, 4.95], [0.41, 5.13, 4.96], [-0.86, 4.41, 7.01], [-2.12, 6.59, 7.02], [0.42, 6.59, 7.03], [1.68, 4.42, 7.02], [-2.16, 8.03, 9.08], [-0.84, 5.87, 9.07], [-3.37, 5.87, 9.15], [-4.65, 8.08, 9.08], [-0.86, 7.34, 10.99], [-2.03, 5.2, 11.22], [-3.47, 7.32, 11.2], [5.48, 6.56, 0.84], [6.75, 4.4, 0.84], [4.21, 4.39, 0.78], [2.92, 6.58, 0.84], [1.68, 5.85, 2.91], [0.42, 8.04, 2.88], [2.94, 8.05, 2.89], [4.2, 5.85, 2.88], [2.94, 5.13, 4.96], [1.68, 7.32, 4.96], [4.2, 7.32, 4.95], [5.47, 5.13, 4.95], [4.21, 4.41, 7.01], [2.93, 6.6, 7.02], [5.45, 6.6, 7.01], [6.73, 4.4, 7.01], [2.91, 8.05, 9.09], [4.16, 5.85, 9.08], [1.66, 5.86, 9.14], [0.44, 8.04, 9.08], [4.21, 7.31, 11.0], [5.45, 5.09, 11.26], [2.88, 5.18, 11.22], [1.58, 7.25, 11.22], [-0.85, 1.51, 9.17]], "top_of_the_easiest_route_A": [[-1.68, 2.92, 19.83], [3.37, 0.01, 19.83], [0.84, 1.46, 19.83], [1.68, 2.92, 20.98], [1.68, 0.0, 21.09], [-0.84, 1.46, 21.1], [-4.21, 7.3, 19.83], [0.84, 4.39, 19.83], [-1.69, 5.84, 19.83], [-0.84, 7.3, 20.98], [-0.84, 4.38, 21.09], [-3.37, 5.84, 21.1], [0.85, 7.3, 19.83], [5.9, 4.39, 19.83], [3.37, 5.84, 19.83], [4.21, 7.3, 20.98], [4.21, 4.38, 21.09], [1.68, 5.84, 21.1], [1.68, 2.92, 22.86], [2.97, 0.68, 22.65], [0.45, 0.78, 22.65], [-0.9, 2.92, 22.65], [-0.84, 7.3, 22.86], [0.45, 5.06, 22.65], [-2.08, 5.16, 22.65], [-3.43, 7.3, 22.65], [4.21, 7.3, 22.86], [5.5, 5.06, 22.65], [2.98, 5.16, 22.65], [1.63, 7.3, 22.65], [1.69, 2.92, 12.88], [1.65, 0.0, 12.88], [-0.84, 1.48, 12.79], [-1.69, 2.92, 14.02], [3.38, 0.01, 13.99], [0.84, 1.47, 14.04], [1.69, 2.92, 15.52], [1.68, -0.0, 15.52], [-0.85, 1.46, 15.51], [3.37, 2.92, 16.92], [3.37, 0.0, 16.92], [0.84, 1.46, 16.93], [1.68, 2.92, 18.34], [1.68, 0.0, 18.34], [-0.84, 1.46, 18.35], [-0.83, 7.3, 12.87], [-0.85, 4.39, 12.77], [-3.33, 5.87, 12.78], [-4.21, 7.29, 14.01], [0.83, 4.38, 14.02], [-1.69, 5.84, 14.03], [-0.85, 7.3, 15.51], [-0.85, 4.38, 15.51], [-3.38, 5.84, 15.51], [0.84, 7.3, 16.93], [0.84, 4.38, 16.93], [-1.69, 5.84, 16.93], [-0.84, 7.3, 18.34], [-0.84, 4.38, 18.34], [-3.37, 5.84, 18.34], [4.21, 7.29, 12.84], [4.22, 4.38, 12.75], [1.69, 5.8, 12.79], [0.85, 7.28, 14.02], [5.89, 4.38, 14.02], [3.37, 5.84, 14.01], [4.21, 7.3, 15.5], [4.21, 4.38, 15.5], [1.68, 5.83, 15.51], [5.9, 7.3, 16.92], [5.9, 4.38, 16.92], [3.37, 5.84, 16.92], [4.21, 7.3, 18.34], [4.21, 4.38, 18.34], [1.68, 5.84, 18.34], [2.96, 2.17, 0.83], [4.23, 0.03, 0.83], [1.69, 0.01, 0.77], [0.4, 2.2, 0.84], [-0.84, 1.48, 2.9], [-2.09, 3.67, 2.86], [0.43, 3.67, 2.88], [1.68, 1.47, 2.88], [0.42, 0.76, 4.94], [-0.83, 2.95, 4.94], [1.7, 2.94, 4.95], [2.96, 0.76, 4.92], [1.7, 0.04, 6.95], [0.43, 2.23, 7.02], [2.98, 2.22, 7.03], [4.28, 0.06, 6.91], [0.44, 3.72, 9.08], [1.7, 1.48, 9.06], [-0.88, 1.53, 9.09], [-2.06, 3.74, 9.02], [1.68, 2.93, 11.0], [0.16, 1.01, 11.18], [-0.9, 3.13, 11.16], [0.44, 6.56, 0.83], [1.71, 4.4, 0.84], [-0.84, 4.39, 0.77], [-2.12, 6.58, 0.84], [-3.36, 5.85, 2.89], [-4.62, 8.03, 2.87], [-2.1, 8.04, 2.88], [-0.83, 5.85, 2.87], [-2.07, 5.14, 4.92], [-3.35, 7.31, 4.96], [-0.82, 7.32, 4.95], [0.45, 5.14, 4.95], [-0.8, 4.42, 6.99], [-2.08, 6.59, 7.03], [0.45, 6.6, 7.03], [1.71, 4.41, 7.03], [-2.11, 8.03, 9.1], [-0.81, 5.87, 9.1], [-3.39, 5.85, 9.16], [-4.62, 8.09, 9.1], [-0.68, 7.4, 11.01], [0.51, 5.19, 11.22], [-2.11, 5.28, 11.22], [-3.48, 7.27, 11.22], [5.49, 6.56, 0.83], [6.76, 4.4, 0.84], [4.22, 4.38, 0.77], [2.93, 6.58, 0.83], [1.7, 5.85, 2.89], [0.43, 8.05, 2.88], [2.95, 8.05, 2.86], [4.22, 5.84, 2.87], [2.97, 5.11, 4.92], [1.7, 7.32, 4.93], [4.23, 7.32, 4.9], [5.49, 5.13, 4.95], [4.24, 4.39, 7.0], [2.97, 6.55, 6.92], [5.49, 6.61, 6.99], [6.74, 4.42, 7.02], [3.07, 8.01, 8.8], [4.23, 5.84, 9.04], [1.71, 5.94, 9.15], [0.46, 8.12, 9.03], [4.3, 7.33, 10.94], [5.39, 5.06, 11.18], [2.93, 5.27, 11.21], [2.17, -0.24, 10.96]]}, "run_times": ["search for forms and paths on the learned potential PET-MAD, 12 runs (107 to 147 atoms): 2 to 4,101 s each on 8 vCPUs (AMD EPYC, Intel Xeon).", "search for forms and paths on the learned potential PET-MAD, 2 runs (146 to 148 atoms): 1,269 to 5,998 s each on 16 vCPUs (AMD EPYC, Intel Xeon).", "force constants on the learned potential PET-MAD, from which DFT's optimiser starts, 7 runs (146 to 147 atoms): 109 to 306 s each on 8 vCPUs (AMD EPYC, Intel Xeon).", "r²SCAN relaxations of forms, paths and saddles in the DFT code, 8 runs (146 to 147 atoms): 31 to 127 s each on one H100.", "r²SCAN single point, with a search for lower electronic states, in the DFT code, 17 runs (107 to 147 atoms): 36 to 85 s each on one H100.", "PBEsol stresses of the perfect crystal, for its lattice, in the DFT code (1 atoms): 4 s on 16 vCPUs (AMD EPYC).", "PBEsol single point, with a search for lower electronic states, in the DFT code, 10 runs (107 to 147 atoms): 23 to 52 s each on one H100.", "RPBE stresses of the perfect crystal, for its lattice, in the DFT code (1 atoms): 5 s on 16 vCPUs (AMD EPYC).", "RPBE single point, with a search for lower electronic states, in the DFT code, 2 runs (147 atoms): 590 to 942 s each on 16 vCPUs (AMD EPYC, AMD EPYC 9755).", "RPBE single point, with a search for lower electronic states, in the DFT code, 9 runs (107 to 146 atoms): 24 to 37 s each on one H100.", "r²SCAN single point, with a search for lower electronic states, in the DFT code (147 atoms): 881 s on 16 vCPUs (AMD EPYC).", "PBEsol single point, with a search for lower electronic states, in the DFT code (147 atoms): 477 s on 16 vCPUs (AMD EPYC).", "r²SCAN relaxations of forms, paths and saddles in the DFT code, 8 runs (107 to 108 atoms): 145 to 521 s each on 8 vCPUs (AMD EPYC, AMD EPYC 9755, Intel Xeon)."]}